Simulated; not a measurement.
{"formula": "SiSe2", "space_group": "P2_1/c", "property": "orbital make-up of the electronic states", "method": {"name": "r²SCAN+rVV10, with Löwdin's projections of the states", "program": "our DFT code", "known_error": "In our tests on 61 crystals, our DFT code and VASP agreed within 0.05 eV on a centre and 1 point on a share nine times in ten, but another choice of orbitals often changes a share by 10 to 60% of itself, and typically moves a centre by 0.1 eV, or by 0.3 for an early metal's d and 0.7 for a metal's p."}, "notes": ["Our DFT code projects the states on free atoms' orbitals, made orthogonal by Löwdin's method, and our own script averages over energy, so counts and shares are approximate.", "A shell's centre is the mean energy of the middle 80% of its filled states, over all its element's atoms, and its marks are the means around their 10% and 90% points. Its count includes its share of the bonds, so a formally empty shell has one too.", "Energies are from the valence-band top, and states are counted down to −17 eV. A shell may have gaps between its marks, so its centre is a mean and needn't be a level. Weight in a distant band can pull a mark far out, and the centre too.", "The shares of the highest filled and the lowest empty state are means over any states that are degenerate with them. Those within 0.3 eV can differ, since a flatter band nearby can outweigh that state.", "These states are calculated without spin–orbit coupling, which would split Se 4p.", "The remaining notes are on the crystal's structure and ground state.", "A crystal with this formula and space group has been made, but this one began from another, predicted structure, and needn't have the same arrangement of atoms.", "The gap in r²SCAN+rVV10 is typically 20 to 30% too narrow, by our tests."], "caution": "Some of these results are doubtful; see the notes after them.", "structure": {"cell": {"a": 6.453, "b": 8.231, "c": 6.161, "beta": 102.83}, "sites": [["Si", "4e", 0.1232, 0.1351, 0.1182], ["Se", "4e", 0.236, 0.6093, 0.509], ["Se", "4e", 0.2567, 0.1354, 0.4944]], "relaxed_in": "r²SCAN+rVV10", "starting_structure": "a guess, made by putting other elements into another crystal's structure, and relaxing or resizing it with learned potentials"}, "values": {"filled_shells": {"Si 3p": {"electrons_per_atom": 2.3, "centre_eV": null, "lower_mark_eV": null, "upper_mark_eV": -2.0}, "Se 4p": {"electrons_per_atom": 4.4, "centre_eV": -2.24, "lower_mark_eV": -5.8, "upper_mark_eV": -0.4}}, "shares_within_0.3_eV_of_the_valence_band_top_percent": {"Se 4p": 96, "Si 3p": 1, "the rest": 3}, "shares_within_0.3_eV_of_the_conduction_band_bottom_percent": {"Se 4p": 42, "Si 3p": 18, "the rest": 40}, "shares_of_the_highest_filled_state_percent": {"Se 4p": 97, "Si 3p": 1, "the rest": 2}, "shares_of_the_lowest_empty_state_percent": {"Se 4p": 42, "Si 3p": 16, "the rest": 42}}, "ground_state": {"method": "r²SCAN+rVV10", "program": "our DFT code", "energy_above_hull_meV_per_atom": 0, "magnetic_order": "none"}, "notes_on_the_results": {"notes": ["Part of Si 3p lies far down, among the s bands, which pull its lower mark down to −13.0 eV, and can pull its centre too, which comes out at −5.69 eV, so neither is given as a value.", "The rest of the states lies in shells that aren't named, such as most elements' outer s, or in no orbital, as between the atoms. At the conduction-band bottom it is so large that the named shells are a poor description."]}, "run_times": {"this_property": ["Our DFT code, r²SCAN+rVV10 single point with density of states (12 atoms, 48 k-points, 567-point k-mesh for the density of states): 25 s on 16 vCPUs (AMD EPYC)."]}}